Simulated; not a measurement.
{"formula": "Fr2Be3S4", "space_group": "Ibam", "property": "Bader charges", "method": {"name": "r²SCAN, with Bader's analysis of the density", "program": "our DFT code", "known_error": "In our tests on over 100 crystals, our DFT code's and VASP's mean charges of an element differed by 0.01 e in the median, and by about 0.3 e at most, in perchlorates, where our DFT code's match a calculation with all the electrons."}, "notes": ["A Bader charge is not an oxidation state: in a salt it's usually smaller, and in an alloy it also counts how the atoms share the space.", "Our own script averages the atoms' charges, and gives any maximum of the density on a bond between two like atoms of a non-metal or metalloid to those atoms.", "The values leave out spin–orbit coupling.", "The remaining notes are on the crystal's structure and ground state.", "Nearly all the compounds of Fr from which the hull is built are copies of like elements' compounds, so a missing competing phase is likelier than usual.", "The gap in r²SCAN is typically 20 to 30% too narrow, by our tests."], "values": {"mean_charges_e": {"Fr": 0.81, "Be": 1.68, "S": -1.66}, "mean_basin_volumes_Å3": {"Fr": 35.4, "Be": 2.2, "S": 31.5}}, "structure": {"cell": {"a": 5.408, "b": 10.66, "c": 14.108}, "sites": [["Fr", "8j", 0.2398, 0.3772, 0], ["Be", "4a", 0, 0, 0.25], ["Be", "8g", 0, 0.2646, 0.25], ["S", "16k", 0.2228, 0.1336, 0.1715]], "relaxed_in": "r²SCAN", "starting_structure": "a guess, made by putting other elements into another crystal's structure, with its cell estimated from like compounds, by learned potentials and a fit to DFT's volumes"}, "ground_state": {"method": "r²SCAN", "program": "our DFT code", "energy_above_hull_meV_per_atom": 0, "magnetic_order": "none"}, "run_times": {"this_property": ["Our DFT code, r²SCAN single point with Bader charges (18 atoms, 135 k-points): 17 s on 16 vCPUs (Intel Xeon)."]}}